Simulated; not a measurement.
{"formula": "FePd4Au3", "space_group": "P4/mmm", "property": "magnetic ground state among collinear orders", "method": {"name": "r²SCAN", "program": "dft", "known_error": "On metals of V to Ni other than oxides and halides in our tests, it told rightly whether a magnet has a net moment or is an antiferromagnet in 82 of 96, made strong magnets' net moments 14% too large on average, and gave moments to 13 of 22 that have no magnetic order. Its competing phases and elements may have used any of our builds. Put on one zero, their energies agreed within 0.13 meV per atom in nine of ten, but about one magnetic run in fifty ended in another state."}, "notes": ["The moments are spins alone, and a site's is that within a sphere whose radius is about 0.4 of its atom's shortest bond.", "A label such as Au1 counts that element's sites, in the structure's order.", "The values with spin–orbit coupling rest on a further run, with no atom moved and the spins started along c. All the others leave it out.", "Moments that are too large can reverse the polarisation's sign, as they do in iron.", "In our tests r²SCAN made most magnetic metals' net moments too large, a few by over half. A weak moment can be several times too large, and even a large one may not be real."], "caution": "Some of these results are doubtful; see the notes after them.", "values": {"magnetic_order": "ferromagnetic", "kind_of_order_is_decided_in_this_method": true, "net_moment_μB_per_formula_unit": 4.1, "magnetisation_T": 0.38, "site_moments_μB": {"Fe": 3.57, "Pd": 0.17, "Au1": -0.04, "Au2": 0.05}, "spin_polarisation_at_fermi_level_percent": -14, "with_spin_orbit": {"sizes_of_spin_moments_μB": {"Fe": 3.58, "Pd": 0.18}, "net_spin_moment_μB_per_formula_unit": 4.2}, "without_it_on_the_same_k_points": {"sizes_of_spin_moments_μB": {"Fe": 3.58, "Pd": 0.18}, "net_spin_moment_μB_per_formula_unit": 4.2}, "list_of_orders": [{"order": "parallel spins", "energy_meV_per_magnetic_atom": 0}, {"order": "spins opposed in none of the Fe–Fe pairs at 4.06 Å and half at 7.59 Å", "energy_meV_per_magnetic_atom": 33}, {"order": "spins opposed in none of the Fe–Fe pairs at 4.06 Å and all at 7.59 Å", "energy_meV_per_magnetic_atom": 75}, {"order": "spins opposed in half of the Fe–Fe pairs at 4.06 Å and none at 7.59 Å", "energy_meV_per_magnetic_atom": 107}, {"order": "spins opposed in all of the Fe–Fe pairs at 4.06 Å and none at 7.59 Å", "energy_meV_per_magnetic_atom": 122}]}, "structure": {"cell": {"a": 4.047, "c": 7.631}, "sites": [["Fe", "1a", 0, 0, 0], ["Pd", "4i", 0, 0.5, 0.2377], ["Au", "1b", 0, 0, 0.5], ["Au", "1c", 0.5, 0.5, 0], ["Au", "1d", 0.5, 0.5, 0.5]], "relaxed_in": "r²SCAN", "starting_structure": "a guess, made by putting other elements into another crystal's structure, and relaxing or resizing it with learned potentials"}, "ground_state": {"method": "r²SCAN", "program": "dft", "energy_above_hull_meV_per_atom": 0}, "notes_on_the_results": {"notes": ["By their coarse meshes of k-points, the list's energies can be several meV off.", "The polarisation is averaged over about 0.1 eV, and is negative since it favours the minority spin.", "This is the lowest state found from eight collinear starts. The list's distances and energies, per Fe, are from rougher runs with fewer k-points, on the structure relaxed from parallel spins. With the two compared states relaxed and with the full k-points, the best other state lies 22 meV per Fe higher. The best other state turns over less often than the simplest orders do, as with two layers up and two down, or unevenly, as with one spin in four. Against parallel spins, the lowest of the simplest lies at +66 meV per Fe with the full k-points. The list leaves out further states, from +117 up."]}}